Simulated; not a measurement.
{"formula": "Ca2Tc3O8", "space_group": "C2/m", "property": "Bader charges", "method": {"name": "r²SCAN, with Bader's analysis of the density", "program": "our DFT code", "known_error": "In our tests on over 100 crystals, our DFT code's and VASP's mean charges of an element differed by 0.01 e in the median, and by about 0.3 e at most, in perchlorates, where our DFT code's match a calculation with all the electrons."}, "notes": ["Sites are numbered by element in the order of the structure's list, and are given only where an element's atoms differ by 0.05 e or more.", "A Bader charge is not an oxidation state: in a salt it's usually smaller, and in an alloy it also counts how the atoms share the space.", "Our own script averages the atoms' charges, and gives any maximum of the density on a bond between two like atoms of a non-metal or metalloid to those atoms.", "The remaining notes are on the crystal's structure and ground state.", "r²SCAN can choose the wrong magnetic order, or give one to a crystal that really has none."], "caution": "The crystal's structure or ground state is in some doubt; see the notes after the results.", "structure": {"cell": {"a": 11.542, "b": 5.802, "c": 5.261, "beta": 111.24}, "sites": [["Ca", "4i", 0.2658, 0, 0.8247], ["Tc", "2a", 0, 0, 0], ["Tc", "4h", 0, 0.285, 0.5], ["O", "4i", 0.0935, 0, 0.4107], ["O", "4i", 0.3788, 0, 0.5481], ["O", "8j", 0.1048, 0.2332, 0.8948]], "relaxed_in": "r²SCAN", "starting_structure": "a guess, made by putting other elements into another crystal's structure, and relaxing or resizing it with learned potentials"}, "values": {"mean_charges_e": {"Ca": 1.62, "Tc": 2.02, "O": -1.16}, "charges_of_unlike_sites_e": {"Tc1": 2.11, "Tc2": 1.98, "O1": -1.18, "O2": -1.08, "O3": -1.2}, "mean_basin_volumes_Å3": {"Ca": 12.2, "Tc": 10.7, "O": 13.5}}, "ground_state": {"method": "r²SCAN", "program": "our DFT code", "energy_above_hull_meV_per_atom": 29, "magnetic_order": "antiferromagnetic"}, "notes_on_the_results": {"notes": ["The remaining notes are on the crystal's structure and ground state.", "Without a U, the gap in r²SCAN of a compound with moments on an open d shell can be several times too narrow."]}, "run_times": {"this_property": ["Our DFT code, r²SCAN single point with Bader charges (26 atoms, 126 k-points, spin-polarised): 31 s on 16 vCPUs (AMD EPYC)."]}}